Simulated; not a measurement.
{"reaction": "RuCl4 + Si2H6 → RuHCl3 + SiH3SiH2Cl", "what": "Exchange of ligands in the gas: Cl on Ru changes places with H on the Si of Si2H6.", "about": "One reaction of two uncharged molecules in the gas. The first is a precursor for atomic layer or chemical vapour deposition, a fragment of one or the product of its earlier exchanges, and the other a co-reactant, etchant, by-product or radical that it may meet. Such reactions run where doses overlap, and are only analogues of those on a surface. The reaction was listed by rule, so the same pair may react faster in another way, and its molecules may never have been made. Each is taken as a monomer, though some, such as BH3 and many of Al's, dimerise. Formulas show which atoms are joined, and no multiple bonds.", "method": {"program": "PySCF 2.15.1, in Gaussian basis sets with density fitting. Elements beyond Kr have scalar-relativistic core potentials, and lighter ones no relativity.", "search": "The learned potential OrbMol-v2 searched each molecule's shapes, conformers and spins. It sought the path from random guesses with the bonds half made, and by drawing the free molecules together, and followed each saddle down on both sides. Isomers of one complex are taken to interconvert freely.", "structures": "The lowest few forms of each molecule and the lowest path's saddles were relaxed in ωB97X-D3(BJ), in def2-TZVP with def2-SVP on C and H. So were that path's intermediates, and the reactants' complex and the deepest one where the potential binds them by over 34 kJ/mol, in one whole spin. That functional also gave the harmonic vibrations (by finite differences), the dipoles, the Mayer bond orders and the Hirshfeld charges, whose free atoms are spherical, spin-restricted Hartree–Fock ones. A structure that is marked as repeated is ωB97X-V's instead, as are its vibrations.", "energies": "Single points on those structures in def2-TZVPD, with no counterpoise correction. ωB97M-V is the main method, and each molecule has the spin that is lowest in it. Open shells are unrestricted, and so is a singlet saddle, pair's complex or molecule with a partly filled d shell, where ωB97X-D3(BJ) finds that lower. Those states were tested for stability only in that functional, from which the others start. The d⁰ molecules of Cr, Ru and Os were tested too, unless a doubt says otherwise, but are taken as open shells only where all four functionals prefer that by 8 kJ/mol or more, since exact exchange favours it. Other singlet molecules are restricted and untested. r²SCAN has no exact exchange, and usually puts barriers too low. Spin–orbit coupling is left out, but for the levels of free O, OH and halogen atoms, which are from separate first-order PBE0 runs in our DFT code.", "CCSD(T)": "On restricted Hartree–Fock orbitals with a frozen core, in def2-TZVPP, plus MP2's change on going to def2-QZVPP. It isn't extrapolated to a complete basis. Transition metals' outer s and p shells, and the d shells of Ga to Br and In to I, are correlated in these valence bases with no counterpoise correction, which overbinds their saddles and complexes (by up to 26 kJ/mol, or 39%, in a few tests in MP2).", "thermal_terms": "Ideal gases at 1 bar, of rigid rotors with unscaled harmonic vibrations, each in one conformer. The entropy of modes under about 100 cm⁻¹ is damped by Grimme's formula. All the methods share these terms.", "rates": "Transition-state theory from the free reactants over each saddle, with Eckart's tunnelling. That is in series with their meeting, as hard spheres 5 Å across, and with the products' parting, by detailed balance with such a meeting (or for a single product, with its falling apart at kT/h). They're forward rates, in the limit of high pressure, with any complex in a steady state. An error of 10 kJ/mol changes one eightfold at 300 °C. The shared entropies' error can be tenfold too, and isn't in the spread."}, "known_errors": ["Against measurements on small molecules, ωB97M-V missed three of our five marks. Its reaction enthalpies are off by 7 kJ/mol on average (8%) in 27 cases with no transition metal, which passed, and by 20 (24%) in 14 with one, which missed. Its 16 rates of abstraction are off threefold on average, which passed. Its 12 other rates are off twentyfold, and their changes between like cases by 106%, which missed. The worst are its only two of transition metals: Ti(NMe2)4 with NH3 is ten million times too slow, for no known reason, and Fe(CO)4 with H2, which changes spin, 20,000 times too fast. Its 20 activation energies are off by 7 kJ/mol (42%), which missed. In that order CCSD(T), which lacks that Ti case, is off by 6%, 16%, elevenfold, eightfold and 21%. Four more cases have no calculated rate. Nearly all the rates are of silanes and germanes, and none is of Mo, W, Ru, Rh or Ir, nor of an exchange between centres, a silylation, an addition to an oxo or a transfer of O.", "In 47 random cases with a rate, most of them small, a separate search from other random starts gave one over ten times higher in 1 (2%), by 300,000 times, and over ten times lower in 2.", "DFT refines only the potential's lowest saddle for a stage, unless that fails. "], "molecules": {"RuCl4": {"spin": "singlet", "other_spins_over_it_kJ_mol": {"quintet": {"ωB97M-V": 25.2, "PW6B95-D3(BJ)": 20.9, "PBE0-D3(BJ)": 6.1, "r²SCAN-D4": -11.8}, "triplet": {"ωB97M-V": 33.0, "PW6B95-D3(BJ)": 28.4, "PBE0-D3(BJ)": 22.0, "r²SCAN-D4": 18.0}}, "reacting_bonds": ["Ru–Cl 2.16 Å, order 1.10"], "charges_e": ["Ru +0.51"], "dipole_D": 0.01, "symmetry_number": 12}, "Si2H6": {"spin": "singlet", "reacting_bonds": ["Si–H 1.49 Å, order 0.95"], "charges_e": ["Si +0.20"], "dipole_D": 0.0, "symmetry_number": 6}, "RuHCl3": {"spin": "singlet", "other_spins_over_it_kJ_mol": {"triplet": {"ωB97M-V": 3.0, "PW6B95-D3(BJ)": 1.9, "PBE0-D3(BJ)": -4.0, "r²SCAN-D4": -6.3}}, "reacting_bonds": ["Ru–H 1.52 Å, order 0.95"], "charges_e": ["Ru +0.44"], "dipole_D": 0.09, "symmetry_number": 3}, "SiH3SiH2Cl": {"spin": "singlet", "reacting_bonds": ["Si–Cl 2.06 Å, order 1.11"], "charges_e": ["Si +0.25"], "dipole_D": 1.44, "symmetry_number": 1}}, "reaction_enthalpy_at_298_K_kJ_mol": {"ωB97M-V": -72.4, "PW6B95-D3(BJ)": -61.9, "PBE0-D3(BJ)": -65.2, "r²SCAN-D4": -55.4, "CCSD(T)": -75.4, "range": "20.0 kJ/mol, 30% of their mean size", "signs": "agree"}, "of_which_zero_point_kJ_mol": 3.4, "reaction_entropy_at_298_K_J_mol_K": 25.0, "ωB97M-V_reaction_free_energy_at_1_bar_kJ_mol": {"100 °C": -81.9, "200 °C": -84.7, "300 °C": -87.5, "400 °C": -90.3}, "paths": [{"whole_spin": "singlet", "tries": 216, "path": "The lowest found. A lower one may exist.", "stages": [{"repeated": "So it was repeated in ωB97X-V, which gave any structure and vibrations here. ", "saddle_between": "the reactants' complex and the products' complex, by descents in DFT", "imaginary_mode_cm-1": "237i", "enthalpy_over_the_free_reactants_at_298_K_kJ_mol": {"ωB97M-V": 54.1, "PW6B95-D3(BJ)": 50.0, "PBE0-D3(BJ)": 43.9, "r²SCAN-D4": 51.8, "CCSD(T)": 48.9, "range": "10.2 kJ/mol, 21% of their mean size", "signs": "agree"}, "of_which_zero_point_kJ_mol": 5.8, "entropy_at_298_K_J_mol_K": -150.0, "parting": ["Ru–Cl 2.25 Å, order 0.82", "Si–H 1.73 Å, order 0.34"], "forming": ["Ru–H 1.65 Å, order 0.52", "Si–Cl 2.44 Å, order 0.51"], "other_bonds_between_the_two": ["Ru–Si 3.03 Å, order 0.17"], "charge_on_the_first_reactants_atoms_e": -0.08, "structure_Å": "Ru 0.00 0.00 0.00; Cl -1.27 0.78 -1.61; Cl -1.00 -1.43 1.42; Cl 1.38 -1.41 -1.10; Cl 1.47 1.31 0.98; Si -2.09 0.64 2.10; H -0.98 1.03 0.82; H -3.22 0.72 1.14; H -2.52 -0.17 3.27; Si -1.32 2.67 2.99; H -2.43 3.20 3.83; H -0.99 3.63 1.90; H -0.13 2.43 3.85"}]}], "rates": {"°C": [100, 200, 300, 400], "log10_rate_constant_cm3_per_molecule_and_s": {"ωB97M-V": [-21.9, -20.2, -19.1, -18.3], "PW6B95-D3(BJ)": [-21.3, -19.8, -18.7, -18.0], "PBE0-D3(BJ)": [-20.5, -19.1, -18.2, -17.5], "r²SCAN-D4": [-21.6, -20.0, -18.9, -18.1], "CCSD(T)": [-21.2, -19.7, -18.6, -17.9], "range": [1.4, 1.1, 0.9, 0.8]}, "ωB97M-V_log10_chance_per_collision": [-12.4, -10.8, -9.7, -8.9], "ωB97M-V_limited_at_300_°C_by": "a saddle", "ωB97M-V_tunnelling_factor_at_the_highest_saddle": [1.0, 1.0, 1.0, 1.0]}, "doubts": ["Some of these results are doubtful; see the notes after them."], "notes_on_the_results": {"doubts": ["RuCl4 is lower as a quintet in r²SCAN-D4 (12 kJ/mol), but every method's values are for the singlet.", "RuHCl3 is lower as a triplet in PBE0-D3(BJ) (4 kJ/mol) and r²SCAN-D4 (6 kJ/mol), but every method's values are for the singlet.", "DFT didn't confirm the potential's lowest saddle for a stage of the singlet path, so the one given is from its next, which was up to 39 kJ/mol higher."]}, "run_times": ["search over shapes, conformers and spins, with the learned potential OrbMol-v2, 4 runs (5 to 8 atoms): 12 to 31 s each on 4 vCPUs (AMD EPYC, Intel Xeon).", "ωB97X-D3(BJ) relaxations and vibrations, and single points in four functionals, in PySCF, 2 runs (5 atoms): 2,444 to 3,400 s each on 16 vCPUs (AMD EPYC).", "ωB97X-D3(BJ) relaxations and vibrations, and single points in four functionals, in PySCF, 2 runs (8 atoms): 60 to 114 s each on 4 vCPUs (AMD EPYC, Intel Xeon).", "search for a reaction's path, with the learned potential OrbMol-v2, 2 runs (13 atoms): 337 to 392 s each on 16 vCPUs (AMD EPYC, Intel Xeon).", "ωB97X-D3(BJ) saddle search and vibrations, and single points in four functionals, in PySCF (13 atoms): 21,749 s on 8 vCPUs (Intel Xeon).", "ωB97X-V saddle search and vibrations, and single points in four functionals, in PySCF (13 atoms): 10,457 s on 32 vCPUs (AMD EPYC).", "CCSD(T) in a triple-zeta basis, and MP2 in that and a quadruple-zeta one, in PySCF (13 atoms): 4,148 s on 32 vCPUs (AMD EPYC).", "CCSD(T) in a triple-zeta basis, and MP2 in that and a quadruple-zeta one, in PySCF, 2 runs (5 atoms): 322 to 392 s each on 8 vCPUs (AMD EPYC).", "CCSD(T) in a triple-zeta basis, and MP2 in that and a quadruple-zeta one, in PySCF, 2 runs (8 atoms): 59 to 179 s each on 4 vCPUs (AMD EPYC)."]}